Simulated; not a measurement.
{"material": "R3m GeTe(11-20) on P4/nmm PbClF(001)", "family": "junctions of semiconductors and insulators", "design": {"substrate": "PbClF", "film": "GeTe", "fit": 1}, "method": "One abrupt interface between two stoichiometric slabs in vacuum, at 0 K, with the film strained to the substrate. Indices are on the axes of each space group's standard setting. Each crystal was relaxed beforehand in r²SCAN+rVV10 in VASP. The learned potential PET-MAD ranked its faces and endings, and with D3 chose the arrangement, and but for magnetic metals and some other magnets set the film's thinning and inner displacements and each slab's far face, which DFT holds as they are. r²SCAN+rVV10 in our DFT code (PAW, 480 eV, dipole correction) relaxed up to 6 Å on each side of the interface, and the same atoms of each slab alone, for up to three pairs of endings. The values are those of the pair with the highest work of separation less the cost of its two cuts, which is the potential's. Band edges are those of the unstrained bulk crystals in HSE06, plus any spin–orbit shift, lined up by the atoms' potentials in each slab's middle, and followed to the interface along any field there. The spin–orbit shifts of PbClF and GeTe are HSE06's own, on that build. They're how far the whole zone's edges move, against the mean potential, when the coupling is turned on.", "check_against_measurements": {"summary": "The valence offsets were compared with published measurements on 103 pairs, whatever face was measured, and the conduction offsets on 40, many of them derived from measured gaps. They were 0.91 and 0.93 eV off (root mean square). Half of the valence offsets were within 0.38 eV, but 19 missed by over 1 eV, and the worst by 3.9 eV. Sorted afterwards, those with a face that is said to be made neutral by a partly filled plane, or with a warning of a field, did no better than predicting no change, and those with a gap of over 6 eV were about 1.2 eV off. The work and the dipole are unchecked. About a fifth of the library was added after this comparison: most of its magnets, ordered alloys and semimetals, every crystal of over 24 atoms, and those with Pr, Nd or a noble gas.", "properties": {"valence offset": {"bar": "missed, with a mean error in a change of 0.92 eV, against a bar of 0.35 and 1.76 for predicting no change", "least_change_taken_as_resolved": "0.95 eV"}, "conduction offset": {"bar": "missed, with a mean error in a change of 0.70 eV, against a bar of 0.35 and 1.42 for predicting no change", "least_change_taken_as_resolved": "0.95 eV"}}}, "known_limit": "Our DFT code often warns that a k-mesh, which is shifted off Γ, lacks the crystal's symmetry. For 107 bulk crystals with that warning, the HSE06 gaps were within 0.1 eV of VASP's. Its effect on the slabs is untested.", "warnings": ["Nothing tests how far the two crystals would react in time, or whether this interface could be grown. Other faces, endings or oxygen contents can give very different values."], "caution": "Some of these results are doubtful; see the notes after them.", "substrate": {"formula": "PbClF", "space_group": "P4/nmm", "lattice_lengths_A": [4.088, 4.088, 7.194], "face": "(001)", "cells_in_the_ending": 1, "outer_planes_before_relaxing": "Cl, Pb at 1.0 Å, F₂ at 2.5 Å", "on_the_relaxed_bare_face": "each element's outermost atom lies at a depth of 0.0 Å for Cl, 1.1 Å for Pb and 2.6 Å for F", "hse06_gap_eV": 4.19, "r2scan_rvv10_gap_without_spin_orbit_coupling_eV": 3.88, "spin_orbit_coupling_included": true, "bare_ionisation_energy_eV": 8.15, "bare_electron_affinity_eV": 3.96}, "film": {"formula": "GeTe", "space_group": "R3m", "lattice_lengths_A": [4.177, 4.177, 10.751], "face": "(11-20)", "cells_in_the_ending": 1, "outer_planes_before_relaxing": "GeTe, GeTe at 2.1 Å", "on_the_relaxed_bare_face": "each element's outermost atom lies at a depth of 0.0 Å for Te and 0.4 Å for Ge", "note": "The lattice lengths are the unstrained crystal's, and the bare levels the strained film's.", "hse06_gap_eV": 0.6, "r2scan_rvv10_gap_without_spin_orbit_coupling_eV": 0.55, "spin_orbit_coupling_included": true, "bare_ionisation_energy_eV": 4.62, "bare_electron_affinity_eV": 4.02}, "fit": "4 cells of GeTe(11-20) on 6 of PbClF(001), with [2-201] along [110], in 100.2 Å² and 196 atoms; the film is strained by +1.5% and −4.7% in the plane and −0.4% along its normal", "values": {"valence_offset_eV": 3.5, "conduction_offset_eV": -0.09, "work_of_separation_J_per_m2": 0.23, "shortest_distance_across_A": 3.57, "interface_dipole_eV": -0.03, "alignment": "between types I and II, as the two conduction edges are nearly level"}, "standard_errors": {}, "definitions": {"valence_offset_eV": "The film's valence edge less the substrate's.", "conduction_offset_eV": "The film's conduction edge less the substrate's.", "work_of_separation_J_per_m2": "The energy to part the interface into two relaxed slabs, with the film still strained.", "shortest_distance_across_A": "The shortest distance between an atom of the substrate and one of the film.", "interface_dipole_eV": "How far joining raises the film's levels against the substrate's, from where a common vacuum level puts them."}, "search": ["the learned potential PET-MAD, with D3's dispersion, relaxed 32 placings, and has a work of separation of 0.20 J/m² for this one", "PbClF ends, before relaxing and in one cell of its face, in Cl, Pb at 1.0 Å, F₂ at 2.5 Å", "GeTe ends, before relaxing and in one cell of its face, in GeTe, GeTe at 2.1 Å"], "other_endings": [], "bonding": "shortest distance across 3.57 Å (Te–Cl, the film's atom first); contacts within 1.17 times their covalent radii and 0.7 Å of both atoms' shortest: none", "structure": {"cell_A": [[4.088, 4.088, 0.0], [-12.263, 12.263, 0.0], [0.0, 0.0, 57.6]], "symbols": "Cl Pb F F Pb Cl Cl Pb F F Pb Cl Cl Pb F F Pb Cl Cl Pb F F Pb Cl Cl Pb F F Pb Cl Cl Pb F F Pb Cl Cl Pb F F Pb Cl Cl Pb F F Pb Cl Cl Pb F F Pb Cl Cl Pb F F Pb Cl Cl Pb F F Pb Cl Cl Pb F F Pb Cl Cl Pb F F Pb Cl Cl Pb F F Pb Cl Cl Pb F F Pb Cl Cl Pb F F Pb Cl Cl Pb F F Pb Cl Cl Pb F F Pb Cl Ge Te Ge Te Ge Te Ge Te Ge Te Ge Te Ge Te Ge Te Ge Te Ge Te Ge Te Ge Te Ge Te Ge Te Ge Te Ge Te Ge Te Ge Te Ge Te Ge Te Ge Te Ge Te Ge Te Ge Te Ge Te Ge Te Ge Te Ge Te Ge Te Ge Te Ge Te Ge Te Ge Te Ge Te Ge Te Ge Te Ge Te Ge Te Ge Te Ge Te Ge Te Ge Te Ge Te Ge Te", "substrate_atoms": 108, "positions_from_the_learned_potential_A": [[-6.13, 8.18, 7.03], [-8.18, 10.21, 8.12], [-8.17, 8.18, 9.62], [-6.13, 10.22, 9.61], [-6.13, 8.18, 11.1], [-8.18, 10.22, 12.17], [-6.13, 8.18, 14.31], [-8.18, 10.22, 15.35], [-8.18, 8.18, 16.83], [-6.13, 10.22, 16.83], [-6.13, 8.18, 18.31], [-8.18, 10.22, 19.36], [-6.13, 8.18, 21.5], [-8.2, 10.2, 22.53], [-4.09, 12.25, 24.06], [-6.14, 10.22, 24.06], [-6.12, 8.19, 25.53], [-8.16, 10.3, 26.65], [-6.13, 12.27, 7.03], [-8.18, 14.3, 8.12], [-8.17, 12.27, 9.62], [-10.22, 10.22, 9.61], [-6.13, 12.26, 11.1], [-8.18, 14.31, 12.17], [-6.13, 12.26, 14.31], [-8.18, 14.31, 15.35], [-8.18, 12.26, 16.83], [-6.13, 14.31, 16.83], [-6.13, 12.26, 18.31], [-8.18, 14.31, 19.36], [-6.13, 12.26, 21.5], [-8.18, 14.31, 22.54], [-8.17, 12.25, 24.03], [-6.13, 14.28, 24.03], [-6.15, 12.25, 25.51], [-8.26, 14.23, 26.54], [-2.04, 4.09, 7.03], [-4.09, 6.12, 8.12], [-4.09, 4.09, 9.62], [-2.04, 6.14, 9.61], [-2.04, 4.09, 11.1], [-4.09, 6.13, 12.17], [-2.04, 4.09, 14.31], [-4.09, 6.13, 15.35], [-0.0, 8.18, 16.83], [-2.04, 6.13, 16.83], [-2.04, 4.09, 18.31], [-4.09, 6.13, 19.36], [-2.04, 4.09, 21.5], [-4.1, 6.13, 22.55], [-4.06, 4.09, 24.03], [-2.03, 6.13, 24.04], [-2.03, 4.11, 25.51], [-4.01, 6.22, 26.54], [-2.04, 8.18, 7.03], [-4.09, 10.21, 8.12], [-4.09, 8.18, 9.62], [-6.13, 6.14, 9.61], [-2.04, 8.18, 11.1], [-4.09, 10.22, 12.17], [-2.04, 8.18, 14.31], [-4.09, 10.22, 15.35], [-4.09, 8.18, 16.83], [-2.04, 10.22, 16.83], [-2.04, 8.18, 18.31], [-4.09, 10.22, 19.36], [-2.04, 8.18, 21.5], [-4.08, 10.22, 22.53], [-4.09, 8.19, 24.04], [-6.13, 6.15, 24.03], [-2.06, 8.17, 25.54], [-4.12, 10.11, 26.64], [-10.21, 12.27, 7.03], [-0.01, 2.04, 8.12], [0.0, 0.01, 9.62], [2.05, 2.05, 9.61], [-10.22, 12.26, 11.1], [-0.0, 2.04, 12.17], [-10.22, 12.26, 14.31], [-0.0, 2.04, 15.35], [0.0, 0.0, 16.83], [2.04, 2.04, 16.83], [-10.22, 12.26, 18.31], [-0.0, 2.04, 19.36], [-10.22, 12.26, 21.5], [-0.02, 2.03, 22.54], [4.07, 4.09, 24.03], [2.04, 2.05, 24.03], [-10.22, 12.27, 25.53], [0.11, 2.06, 26.63], [2.05, 4.09, 7.03], [-0.01, 6.12, 8.12], [0.0, 4.09, 9.62], [-2.04, 2.05, 9.61], [2.04, 4.09, 11.1], [0.0, 6.13, 12.17], [2.04, 4.09, 14.31], [0.0, 6.13, 15.35], [-0.0, 4.09, 16.83], [2.04, 6.13, 16.83], [2.04, 4.09, 18.31], [0.0, 6.13, 19.36], [2.04, 4.09, 21.5], [0.0, 6.15, 22.53], [0.0, 4.1, 24.06], [-2.04, 2.05, 24.05], [2.02, 4.07, 25.51], [-0.08, 6.1, 26.65], [0.15, 4.21, 50.16], [2.06, 6.08, 50.57], [-0.51, 0.62, 48.67], [1.59, 2.51, 48.37], [0.03, 4.34, 46.19], [-1.99, 2.03, 46.33], [-0.59, 0.79, 44.25], [1.56, 2.56, 44.26], [-0.08, 4.36, 42.17], [-2.02, 2.05, 42.18], [-0.59, 0.79, 40.09], [1.56, 2.56, 40.1], [-0.08, 4.36, 38.01], [-2.02, 2.05, 38.02], [-0.59, 0.79, 35.93], [1.56, 2.56, 35.94], [0.01, 4.34, 33.98], [-2.01, 2.04, 33.89], [-0.48, 0.66, 31.56], [1.62, 2.54, 31.77], [0.14, 4.23, 29.96], [2.06, 6.09, 29.69], [-2.92, 7.27, 50.16], [-1.01, 9.15, 50.57], [-3.57, 3.68, 48.67], [-1.48, 5.58, 48.37], [-3.04, 7.4, 46.19], [-5.06, 5.1, 46.33], [-3.66, 3.85, 44.25], [-1.51, 5.63, 44.26], [-3.15, 7.43, 42.17], [-5.08, 5.12, 42.18], [-3.66, 3.85, 40.09], [-1.51, 5.63, 40.1], [-3.15, 7.43, 38.01], [-5.08, 5.12, 38.02], [-3.66, 3.85, 35.93], [-1.51, 5.63, 35.94], [-3.06, 7.41, 33.97], [-5.08, 5.1, 33.88], [-3.6, 3.65, 31.54], [-1.51, 5.54, 31.8], [-2.97, 7.24, 30.01], [-1.08, 9.1, 29.68], [-5.98, 10.34, 50.16], [-4.07, 12.21, 50.57], [-6.64, 6.75, 48.67], [-4.55, 8.64, 48.37], [-6.1, 10.47, 46.19], [-8.12, 8.16, 46.33], [-6.72, 6.92, 44.25], [-4.57, 8.7, 44.26], [-6.21, 10.49, 42.17], [-8.15, 8.18, 42.18], [-6.72, 6.92, 40.09], [-4.57, 8.7, 40.1], [-6.21, 10.49, 38.01], [-8.15, 8.18, 38.02], [-6.72, 6.92, 35.93], [-4.57, 8.7, 35.94], [-6.12, 10.49, 33.97], [-8.13, 8.17, 33.88], [-6.67, 6.75, 31.56], [-4.58, 8.64, 31.79], [-5.96, 10.38, 29.96], [-8.15, 8.17, 29.7], [-9.05, 13.4, 50.16], [-7.14, 15.28, 50.57], [-9.71, 9.81, 48.67], [-7.61, 11.71, 48.37], [-9.17, 13.54, 46.19], [-11.19, 11.23, 46.33], [-9.79, 9.98, 44.25], [-7.64, 11.76, 44.26], [-9.28, 13.56, 42.17], [-11.21, 11.25, 42.18], [-9.79, 9.98, 40.09], [-7.64, 11.76, 40.1], [-9.28, 13.56, 38.01], [-11.21, 11.25, 38.02], [-9.79, 9.98, 35.93], [-7.64, 11.76, 35.94], [-9.18, 13.56, 33.97], [-11.19, 11.25, 33.89], [-9.66, 9.87, 31.56], [-7.58, 11.75, 31.78], [-8.98, 13.5, 29.96], [-11.15, 11.29, 29.71]], "relaxed_positions_A": [[-6.13, 8.18, 7.03], [-8.18, 10.21, 8.12], [-8.17, 8.18, 9.62], [-6.13, 10.22, 9.61], [-6.13, 8.18, 11.1], [-8.18, 10.22, 12.17], [-6.13, 8.18, 14.31], [-8.18, 10.22, 15.35], [-8.18, 8.18, 16.83], [-6.13, 10.22, 16.83], [-6.13, 8.18, 18.31], [-8.18, 10.22, 19.36], [-6.13, 8.18, 21.5], [-8.18, 10.21, 22.54], [-4.09, 12.26, 24.03], [-6.13, 10.21, 24.04], [-6.12, 8.19, 25.5], [-8.15, 10.31, 26.6], [-6.13, 12.27, 7.03], [-8.18, 14.3, 8.12], [-8.17, 12.27, 9.62], [-10.22, 10.22, 9.61], [-6.13, 12.26, 11.1], [-8.18, 14.31, 12.17], [-6.13, 12.26, 14.31], [-8.18, 14.31, 15.35], [-8.18, 12.26, 16.83], [-6.13, 14.31, 16.83], [-6.13, 12.26, 18.31], [-8.18, 14.31, 19.36], [-6.13, 12.26, 21.5], [-8.18, 14.31, 22.55], [-8.17, 12.25, 24.02], [-6.13, 14.28, 24.02], [-6.14, 12.24, 25.49], [-8.26, 14.24, 26.48], [-2.04, 4.09, 7.03], [-4.09, 6.12, 8.12], [-4.09, 4.09, 9.62], [-2.04, 6.14, 9.61], [-2.04, 4.09, 11.1], [-4.09, 6.13, 12.17], [-2.04, 4.09, 14.31], [-4.09, 6.13, 15.35], [0.0, 8.18, 16.83], [-2.04, 6.13, 16.83], [-2.04, 4.09, 18.31], [-4.09, 6.13, 19.36], [-2.04, 4.09, 21.5], [-4.09, 6.13, 22.56], [-4.05, 4.08, 24.03], [-2.03, 6.12, 24.03], [-2.03, 4.1, 25.5], [-4.01, 6.22, 26.49], [-2.04, 8.18, 7.03], [-4.09, 10.21, 8.12], [-4.09, 8.18, 9.62], [-6.13, 6.14, 9.61], [-2.04, 8.18, 11.1], [-4.09, 10.22, 12.17], [-2.04, 8.18, 14.31], [-4.09, 10.22, 15.35], [-4.09, 8.18, 16.83], [-2.04, 10.22, 16.83], [-2.04, 8.18, 18.31], [-4.09, 10.22, 19.36], [-2.04, 8.18, 21.5], [-4.08, 10.22, 22.55], [-4.09, 8.18, 24.02], [-6.13, 6.15, 24.02], [-2.04, 8.18, 25.52], [-4.11, 10.12, 26.59], [-10.21, 12.27, 7.03], [-0.01, 2.04, 8.12], [0.0, 0.01, 9.62], [2.05, 2.05, 9.61], [-10.22, 12.26, 11.1], [0.0, 2.04, 12.17], [-10.22, 12.26, 14.31], [0.0, 2.04, 15.35], [0.0, 0.0, 16.83], [2.04, 2.04, 16.83], [-10.22, 12.26, 18.31], [0.0, 2.04, 19.36], [-10.22, 12.26, 21.5], [-0.0, 2.03, 22.55], [4.08, 4.08, 24.02], [2.04, 2.05, 24.02], [-10.22, 12.26, 25.51], [0.11, 2.08, 26.57], [2.05, 4.09, 7.03], [-0.01, 6.12, 8.12], [0.0, 4.09, 9.62], [-2.04, 2.05, 9.61], [2.04, 4.09, 11.1], [0.0, 6.13, 12.17], [2.04, 4.09, 14.31], [0.0, 6.13, 15.35], [0.0, 4.09, 16.83], [2.04, 6.13, 16.83], [2.04, 4.09, 18.31], [0.0, 6.13, 19.36], [2.04, 4.09, 21.5], [0.01, 6.14, 22.54], [-0.0, 4.09, 24.05], [-2.05, 2.05, 24.04], [2.03, 4.08, 25.5], [-0.09, 6.1, 26.6], [0.12, 4.21, 50.16], [2.03, 6.08, 50.56], [-0.54, 0.62, 48.67], [1.56, 2.52, 48.37], [0.0, 4.34, 46.18], [-2.02, 2.03, 46.33], [-0.62, 0.79, 44.25], [1.53, 2.57, 44.25], [-0.11, 4.37, 42.17], [-2.04, 2.06, 42.17], [-0.62, 0.79, 40.09], [1.53, 2.57, 40.09], [-0.11, 4.37, 38.01], [-2.04, 2.06, 38.01], [-0.62, 0.79, 35.93], [1.53, 2.57, 35.93], [0.01, 4.35, 33.98], [-2.01, 2.04, 33.85], [-0.47, 0.66, 31.56], [1.62, 2.53, 31.74], [0.19, 4.22, 29.93], [2.06, 6.09, 29.67], [-2.94, 7.28, 50.16], [-1.03, 9.15, 50.56], [-3.6, 3.69, 48.67], [-1.51, 5.58, 48.37], [-3.06, 7.41, 46.18], [-5.08, 5.1, 46.33], [-3.68, 3.85, 44.25], [-1.53, 5.63, 44.25], [-3.17, 7.43, 42.17], [-5.11, 5.12, 42.17], [-3.68, 3.85, 40.09], [-1.53, 5.63, 40.09], [-3.17, 7.43, 38.01], [-5.11, 5.12, 38.01], [-3.68, 3.85, 35.93], [-1.53, 5.63, 35.93], [-3.07, 7.42, 33.97], [-5.08, 5.09, 33.84], [-3.6, 3.66, 31.53], [-1.49, 5.53, 31.76], [-2.93, 7.24, 29.97], [-1.07, 9.09, 29.65], [-6.01, 10.34, 50.16], [-4.1, 12.22, 50.56], [-6.67, 6.75, 48.67], [-4.57, 8.65, 48.37], [-6.13, 10.47, 46.18], [-8.15, 8.17, 46.33], [-6.75, 6.92, 44.25], [-4.6, 8.7, 44.25], [-6.24, 10.5, 42.17], [-8.17, 8.19, 42.17], [-6.75, 6.92, 40.09], [-4.6, 8.7, 40.09], [-6.24, 10.5, 38.01], [-8.17, 8.19, 38.01], [-6.75, 6.92, 35.93], [-4.6, 8.7, 35.93], [-6.12, 10.49, 33.97], [-8.13, 8.16, 33.83], [-6.66, 6.75, 31.55], [-4.57, 8.63, 31.75], [-5.93, 10.38, 29.93], [-8.15, 8.17, 29.69], [-9.08, 13.41, 50.16], [-7.16, 15.28, 50.56], [-9.73, 9.82, 48.67], [-7.64, 11.71, 48.37], [-9.19, 13.54, 46.18], [-11.21, 11.23, 46.33], [-9.82, 9.99, 44.25], [-7.66, 11.76, 44.25], [-9.3, 13.56, 42.17], [-11.24, 11.25, 42.17], [-9.82, 9.99, 40.09], [-7.66, 11.76, 40.09], [-9.3, 13.56, 38.01], [-11.24, 11.25, 38.01], [-9.82, 9.99, 35.93], [-7.66, 11.76, 35.93], [-9.18, 13.56, 33.97], [-11.2, 11.25, 33.85], [-9.65, 9.87, 31.56], [-7.57, 11.74, 31.73], [-8.96, 13.47, 29.92], [-11.16, 11.27, 29.7]], "largest_force_eV_per_A": 0.058}, "notes_on_the_results": {"warnings": ["The comparison with measurements had no search of the whole zone, and took every spin–orbit shift from r²SCAN, so it doesn't test how the edges of PbClF and GeTe are found here."]}, "run_times": ["structure search with the learned potential PET-MAD and D3 (196 atoms): 441 s on 16 vCPUs (AMD EPYC).", "r²SCAN+rVV10 potentials and edges of a bulk crystal in our DFT code, 2 runs (2 to 6 atoms): 6 to 11 s each on 16 vCPUs (AMD EPYC).", "HSE06 band edges of a bulk crystal in our DFT code, 2 runs (2 to 6 atoms): 7 to 11 s each on 16 vCPUs (AMD EPYC).", "r²SCAN+rVV10 relaxation of a slab in our DFT code (196 atoms): 506 s on 60 vCPUs (AMD EPYC).", "r²SCAN+rVV10 single point of a slab in our DFT code (196 atoms): 209 s on 60 vCPUs (AMD EPYC).", "r²SCAN+rVV10 relaxation of a slab in our DFT code, 2 runs (88 to 108 atoms): 116 to 227 s each on 16 vCPUs (AMD EPYC).", "r²SCAN+rVV10 single point of a slab in our DFT code, 2 runs (88 to 108 atoms): 116 to 140 s each on 16 vCPUs (AMD EPYC, Intel Xeon).", "HSE06 band edges of PbClF, at listed points and over the zone, in our DFT code (6 atoms): 9 s on 16 vCPUs (AMD EPYC).", "HSE06 band edges of PbClF over the zone, without and with spin–orbit coupling, each started from r²SCAN, in our DFT code (6 atoms): 44 s on 16 vCPUs (Intel Xeon).", "HSE06 band edges of GeTe, at listed points and over the zone, in our DFT code (2 atoms): 11 s on 16 vCPUs (AMD EPYC).", "HSE06 band edges of GeTe over the zone, without and with spin–orbit coupling, each started from r²SCAN, in our DFT code (2 atoms): 110 s on 16 vCPUs (Intel Xeon)."]}